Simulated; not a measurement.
{"formula": "TlRa2SbO6", "space_group": "Fm-3m", "property": "plasma frequency and Fermi velocity", "method": {"name": "r²SCAN", "program": "The DFT code and BoltzTraP2 26.3.1", "known_error": "In our tests on 28 metals, its plasma frequencies missed the measured ones by 13% in the median and were mostly too high, most of all in the magnets Fe and FeSn, at 1.7 and 2.6 times the measured."}, "notes": ["The remaining notes are on the crystal's structure and ground state.", "Nearly all the compounds of Ra from which the hull is built are copies of like elements' compounds, so a missing competing phase is likelier than usual."], "caution": "Some of these results are doubtful; see the notes after them.", "structure": {"cell": {"a": 8.519}, "sites": [["Tl", "4a", 0, 0, 0], ["Ra", "8c", 0.25, 0.25, 0.25], ["Sb", "4b", 0.5, 0.5, 0.5], ["O", "24e", 0.2651, 0, 0]], "relaxed_in": "r²SCAN", "starting_structure": "a guess, made by putting other elements into another crystal's structure, with its cell estimated from like compounds, by learned potentials and a fit to DFT's volumes"}, "values": {"plasma_frequency_eV": null, "rms_fermi_velocity_1e5_m_per_s": null, "resistivity_times_mean_free_path_1e-16_ohm_m2": null}, "ground_state": {"method": "r²SCAN", "program": "dft", "energy_above_hull_meV_per_atom": 0, "magnetic_order": "none"}, "notes_on_the_results": {"notes": ["BoltzTraP2 interpolated the bands from 5456 irreducible k-points. The sums over the Fermi surface are at 300 K, without spin–orbit coupling. The plasma frequency is Drude's, unscreened. All electrons are taken to have one mean free path λ, which isn't calculated. Correlations that make electrons heavier are left out. The figures below failed a check, so they are only a guide, and aren't given as values.", "The plasma frequency is 0.45 eV in all directions. The root-mean-square velocity is 3.10 × 10⁵ m/s. On their own k-mesh, these sums have 0.012 states per eV and atom at the Fermi level.", "The resistivity times λ is 1300 × 10⁻¹⁶ Ω m² in all directions. A product of over 999 isn't given as a value, since it is only rough, and the k-mesh's noise can make it far too low.", "With under 0.02 states per eV and atom at the Fermi level the sums are unsure, since the k-meshes may miss or misjudge such small pockets of carriers. The valence and conduction bands overlap by next to nothing, if at all, so the number of carriers depends strongly on the temperature.", "The remaining notes are on the crystal's structure and ground state.", "The ground state's bands, in r²SCAN, touch or overlap only slightly, and that functional can close a real gap."]}, "run_times": {"this_property": ["r²SCAN single point with band energies, 3 runs (10 atoms, 7×7×7 k-mesh): from 13 s (bands at 29 k-points) to 32 s (bands at 56 k-points) on 4 vCPUs (Intel Xeon), summing to 74 s.", "r²SCAN single point with band energies, 12 runs (10 atoms, 7×7×7 k-mesh): from 6 s (bands at 320 k-points) to 94 s (bands at 1,819 k-points) on 16 vCPUs, summing to 5.8 min.", "BoltzTraP2, band interpolation and Boltzmann transport, 6 runs (10 atoms, 6 bands): from 4 s (29 irreducible k-points) to 89 s (2,024 irreducible k-points) on 4 vCPUs (AMD EPYC), summing to 2.2 min.", "BoltzTraP2, band interpolation and Boltzmann transport (10 atoms, 6 bands, 5,456 irreducible k-points): 6.3 min on 32 vCPUs (AMD EPYC).", "Together these used 5.1 vCPU-hours."]}}